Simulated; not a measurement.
{"formula": "YCmV2O8", "space_group": "I-4m2", "property": "Bader charges", "method": {"name": "r²SCAN, with Bader's analysis of the density", "program": "our DFT code", "known_error": "In our tests on over 100 crystals, our DFT code's and VASP's mean charges of an element differed by 0.01 e in the median, and by about 0.3 e at most, in perchlorates, where our DFT code's match a calculation with all the electrons."}, "notes": ["A Bader charge is not an oxidation state: in a salt it's usually smaller, and in an alloy it also counts how the atoms share the space.", "Our own script averages the atoms' charges, and gives any maximum of the density on a bond between two like atoms of a non-metal or metalloid to those atoms.", "The values leave out spin–orbit coupling.", "The remaining notes are on the crystal's structure and ground state.", "Nearly all the compounds of Cm from which the hull is built are copies of like elements' compounds, so a missing competing phase is likelier than usual.", "The gap in r²SCAN is typically 20 to 30% too narrow, by our tests.", "With spin–orbit coupling a gap in r²SCAN is usually too narrow, so it needn't be nearer the real one than the gap without.", "r²SCAN can choose the wrong magnetic order, or give one to a crystal that really has none."], "caution": "The crystal's structure or ground state is in some doubt; see the notes after the results.", "values": {"mean_charges_e": {"Y": 2.32, "Cm": 2.23, "V": 2.26, "O": -1.13}, "mean_basin_volumes_Å3": {"Y": 12.2, "Cm": 16.1, "V": 7.5, "O": 15.3}}, "structure": {"cell": {"a": 7.218, "c": 6.345}, "sites": [["Y", "2a", 0, 0, 0], ["Cm", "2c", 0, 0.5, 0.25], ["V", "2b", 0, 0, 0.5], ["V", "2d", 0, 0.5, 0.75], ["O", "8i", 0.18, 0, 0.6745], ["O", "8i", 0.315, 0, 0.0815]], "relaxed_in": "r²SCAN", "starting_structure": "a guess, made by putting other elements into another crystal's structure, with its cell estimated from like compounds, by learned potentials and a fit to DFT's volumes"}, "ground_state": {"method": "r²SCAN", "program": "our DFT code", "energy_above_hull_meV_per_atom": 5, "magnetic_order": "ferromagnetic", "kind_of_order_is_decided_in_this_method": false}, "notes_on_the_results": {"notes": ["The remaining notes are on the crystal's structure and ground state.", "The magnetic order is undecided, since the lowest states are too close to rank with confidence.", "The gap depends on the order: in r²SCAN and on the same k-points, another state, with opposed spins and no net moment, has a gap that is 0.10 eV wider."]}, "run_times": {"this_property": ["Our DFT code, r²SCAN single point with Bader charges (12 atoms, 256 k-points, spin-polarised): 1.9 min on 4 vCPUs (Intel Xeon)."]}}